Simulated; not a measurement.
{"reaction": "RhCl(PF3)2 + SiH2I2 → RhI(PF3)2 + SiH2ClI", "what": "Exchange of ligands in the gas: Cl on Rh changes places with I on the Si of SiH2I2.", "about": "One reaction of two uncharged molecules in the gas. The first is a precursor for atomic layer or chemical vapour deposition, a fragment of one or the product of its earlier exchanges, and the other a co-reactant, etchant, by-product or radical that it may meet. Such reactions run where doses overlap, and are only analogues of those on a surface. The reaction was listed by rule, so the same pair may react faster in another way, and its molecules may never have been made. Each is taken as a monomer, though some, such as BH3 and many of Al's, dimerise. Formulas show which atoms are joined, and no multiple bonds.", "method": {"program": "PySCF 2.15.1, in Gaussian basis sets with density fitting. Elements beyond Kr have scalar-relativistic core potentials, and lighter ones no relativity.", "search": "The learned potential OrbMol-v2 searched each molecule's shapes, conformers and spins. It sought the path from random guesses with the bonds half made, and by drawing the free molecules together, and followed each saddle down on both sides. Isomers of one complex are taken to interconvert freely.", "structures": "The lowest few forms of each molecule and the lowest path's saddles were relaxed in ωB97X-D3(BJ), in def2-TZVP with def2-SVP on C and H. So were that path's intermediates, and the reactants' complex and the deepest one where the potential binds them by over 34 kJ/mol, in one whole spin. That functional also gave the harmonic vibrations (by finite differences), the dipoles, the Mayer bond orders and the Hirshfeld charges, whose free atoms are spherical, spin-restricted Hartree–Fock ones.", "energies": "Single points on those structures in def2-TZVPD, with no counterpoise correction. ωB97M-V is the main method, and each molecule has the spin that is lowest in it. Open shells are unrestricted, and so is a singlet saddle, pair's complex or molecule with a partly filled d shell, where ωB97X-D3(BJ) finds that lower. Those states were tested for stability only in that functional, from which the others start. The d⁰ molecules of Cr, Ru and Os were tested too, unless a doubt says otherwise, but are taken as open shells only where all four functionals prefer that by 8 kJ/mol or more, since exact exchange favours it. Other singlet molecules are restricted and untested. r²SCAN has no exact exchange, and usually puts barriers too low. Spin–orbit coupling is left out, but for the levels of free O, OH and halogen atoms, which are from separate first-order PBE0 runs in our DFT code.", "CCSD(T)": "On restricted Hartree–Fock orbitals with a frozen core, in def2-TZVPP, plus MP2's change on going to def2-QZVPP. It isn't extrapolated to a complete basis. Transition metals' outer s and p shells, and the d shells of Ga to Br and In to I, are correlated in these valence bases with no counterpoise correction, which overbinds their saddles and complexes (by up to 26 kJ/mol, or 39%, in a few tests in MP2).", "thermal_terms": "Ideal gases at 1 bar, of rigid rotors with unscaled harmonic vibrations, each in one conformer. The entropy of modes under about 100 cm⁻¹ is damped by Grimme's formula. All the methods share these terms.", "rates": "Transition-state theory from the free reactants over each saddle, with Eckart's tunnelling. That is in series with their meeting, as hard spheres 5 Å across, and with the products' parting, by detailed balance with such a meeting (or for a single product, with its falling apart at kT/h). They're forward rates, in the limit of high pressure, with any complex in a steady state. An error of 10 kJ/mol changes one eightfold at 300 °C. The shared entropies' error can be tenfold too, and isn't in the spread."}, "known_errors": ["Against measurements on small molecules, ωB97M-V missed three of our five marks. Its reaction enthalpies are off by 7 kJ/mol on average (8%) in 27 cases with no transition metal, which passed, and by 20 (24%) in 14 with one, which missed. Its 16 rates of abstraction are off threefold on average, which passed. Its 12 other rates are off twentyfold, and their changes between like cases by 106%, which missed. The worst are its only two of transition metals: Ti(NMe2)4 with NH3 is ten million times too slow, for no known reason, and Fe(CO)4 with H2, which changes spin, 20,000 times too fast. Its 20 activation energies are off by 7 kJ/mol (42%), which missed. In that order CCSD(T), which lacks that Ti case, is off by 6%, 16%, elevenfold, eightfold and 21%. Four more cases have no calculated rate. Nearly all the rates are of silanes and germanes, and none is of Mo, W, Ru, Rh or Ir, nor of an exchange between centres, a silylation, an addition to an oxo or a transfer of O.", "In 47 random cases with a rate, most of them small, a separate search from other random starts gave one over ten times higher in 1 (2%), by 300,000 times, and over ten times lower in 2.", "DFT refines only the potential's lowest saddle for a stage, unless that fails. "], "molecules": {"RhCl(PF3)2": {"spin": "singlet", "reacting_bonds": ["Rh–Cl 2.26 Å, order 0.86"], "charges_e": ["Rh +0.13"], "dipole_D": 2.99, "symmetry_number": 1}, "SiH2I2": {"spin": "singlet", "reacting_bonds": ["Si–I 2.41 Å, order 1.18"], "charges_e": ["Si +0.24"], "dipole_D": 0.84, "symmetry_number": 2}, "RhI(PF3)2": {"spin": "singlet", "reacting_bonds": ["Rh–I 2.54 Å, order 0.95"], "charges_e": ["Rh +0.08"], "dipole_D": 2.36, "symmetry_number": 1}, "SiH2ClI": {"spin": "singlet", "reacting_bonds": ["Si–Cl 2.04 Å, order 1.18"], "charges_e": ["Si +0.30"], "dipole_D": 1.06, "symmetry_number": 1}}, "reaction_enthalpy_at_298_K_kJ_mol": {"ωB97M-V": -47.7, "PW6B95-D3(BJ)": -48.6, "PBE0-D3(BJ)": -45.8, "r²SCAN-D4": -44.5, "CCSD(T)": -49.8, "range": "5.3 kJ/mol, 11% of their mean size", "signs": "agree"}, "of_which_zero_point_kJ_mol": 0.7, "reaction_entropy_at_298_K_J_mol_K": 0.1, "ωB97M-V_reaction_free_energy_at_1_bar_kJ_mol": {"100 °C": -47.8, "200 °C": -47.8, "300 °C": -47.9, "400 °C": -47.9}, "paths": [{"whole_spin": "singlet", "tries": 152, "path": "The lowest found. A lower one may exist.", "stages": [{"saddle_between": "the reactants' complex and the products' complex, by descents in DFT", "imaginary_mode_cm-1": "78i", "enthalpy_over_the_free_reactants_at_298_K_kJ_mol": {"ωB97M-V": -58.9, "PW6B95-D3(BJ)": -65.5, "PBE0-D3(BJ)": -67.4, "r²SCAN-D4": -58.5, "range": "8.9 kJ/mol, 14% of their mean size", "signs": "agree"}, "of_which_zero_point_kJ_mol": 3.6, "entropy_at_298_K_J_mol_K": -199.6, "parting": ["Rh–Cl 2.37 Å, order 0.52", "Si–I 2.72 Å, order 0.65"], "forming": ["Rh–I 2.59 Å, order 0.67", "Si–Cl 2.28 Å, order 0.71"], "charge_on_the_first_reactants_atoms_e": 0.05, "structure_Å": "Rh 0.00 0.00 0.00; Cl 0.35 1.56 1.75; F 1.55 1.14 -2.57; P 0.38 1.41 -1.57; F 0.74 2.87 -1.17; F -0.73 1.71 -2.61; F 0.48 -2.86 -1.28; P -0.37 -1.56 -1.38; F -0.23 -1.31 -2.92; F -1.78 -2.21 -1.39; I -0.43 -1.59 2.00; Si -0.52 0.59 3.62; H -1.97 0.75 3.40; H 0.05 1.77 4.30; I -0.13 -0.95 5.51"}], "lowest_complexes_found": [{"what": "the products' complex", "enthalpy_over_the_free_reactants_at_298_K_kJ_mol": {"ωB97M-V": -148.8, "PW6B95-D3(BJ)": -151.5, "PBE0-D3(BJ)": -154.7, "r²SCAN-D4": -149.9, "range": "5.9 kJ/mol, 4% of their mean size", "signs": "agree"}, "entropy_at_298_K_J_mol_K": -189.0, "parting": ["Rh–Cl 3.65 Å, order 0.00", "Si–I 3.34 Å, order 0.09"], "forming": ["Rh–I 2.58 Å, order 0.91", "Si–Cl 2.06 Å, order 1.13"], "other_bonds_between_the_two": ["Rh–Si 2.27 Å, order 0.89", "Rh–H 1.61 Å, order 0.65"], "charge_on_the_first_reactants_atoms_e": 0.16}, {"what": "the reactants' complex", "enthalpy_over_the_free_reactants_at_298_K_kJ_mol": {"ωB97M-V": -93.0, "PW6B95-D3(BJ)": -92.8, "PBE0-D3(BJ)": -93.5, "r²SCAN-D4": -84.3, "range": "9.2 kJ/mol, 10% of their mean size", "signs": "agree"}, "entropy_at_298_K_J_mol_K": -183.7, "parting": ["Rh–Cl 2.34 Å, order 0.65", "Si–I 2.47 Å, order 0.97"], "forming": ["Rh–I 2.65 Å, order 0.56", "Si–Cl 2.94 Å, order 0.19"], "charge_on_the_first_reactants_atoms_e": -0.14}]}], "rates": {"°C": [100, 200, 300, 400], "log10_rate_constant_cm3_per_molecule_and_s": {"ωB97M-V": [-9.8, -10.4, -11.3, -12.0], "PW6B95-D3(BJ)": [-9.7, -9.9, -10.8, -11.5], "PBE0-D3(BJ)": [-9.7, -9.9, -10.6, -11.4], "r²SCAN-D4": [-9.8, -10.4, -11.4, -12.1], "range": [0.1, 0.5, 0.8, 0.7]}, "ωB97M-V_log10_chance_per_collision": [0.0, -0.7, -1.7, -2.4], "ωB97M-V_limited_at_300_°C_by": "a saddle", "ωB97M-V_tunnelling_factor_at_the_highest_saddle": [1.0, 1.0, 1.0, 1.0]}, "doubts": ["Some of these results are doubtful; see the notes after them."], "notes_on_the_results": {"doubts": ["Its highest saddle lies below the free reactants in electronic energy, where transition-state theory overstates the rate. No barrier was sought on the way into the complex before it."]}, "run_times": ["search over shapes, conformers and spins, with the learned potential OrbMol-v2, 4 runs (5 to 10 atoms): 13 to 29 s each on 4 vCPUs (AMD EPYC, Intel Xeon).", "ωB97X-D3(BJ) relaxations and vibrations, and single points in four functionals, in PySCF, 2 runs (10 atoms): 1,483 to 1,721 s each on 16 vCPUs (AMD EPYC).", "ωB97X-D3(BJ) relaxations and vibrations, and single points in four functionals, in PySCF, 2 runs (5 atoms): 95 to 118 s each on 4 vCPUs (AMD EPYC).", "search for a reaction's path, with the learned potential OrbMol-v2, 2 runs (15 atoms): 356 to 504 s each on 16 vCPUs (AMD EPYC).", "ωB97X-D3(BJ) saddle search and vibrations, and single points in four functionals, in PySCF (15 atoms): 6,320 s on 32 vCPUs (AMD EPYC).", "ωB97X-D3(BJ) relaxation of a complex, its vibrations, and single points in four functionals, in PySCF, 2 runs (15 atoms): 2,720 to 2,994 s each on 32 vCPUs (AMD EPYC).", "CCSD(T) in a triple-zeta basis, and MP2 in that and a quadruple-zeta one, in PySCF, 2 runs (10 atoms): 3,701 to 4,893 s each on 32 vCPUs (AMD EPYC, Intel Xeon).", "CCSD(T) in a triple-zeta basis, and MP2 in that and a quadruple-zeta one, in PySCF (5 atoms): 122 s on 8 vCPUs (AMD EPYC).", "CCSD(T) in a triple-zeta basis, and MP2 in that and a quadruple-zeta one, in PySCF (5 atoms): 82 s on 4 vCPUs (AMD EPYC)."]}